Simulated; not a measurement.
{"series": "Wet etching by HF₂⁻, with 3 further water molecules: M(OH)₂ with two M′H₃ groups, one of which leaves", "what_changes": "the elements M and M′", "about": "These values are gathered from the members' own records, and the series may have further members that aren't given here. A pair of members is compared in the methods that have both. The methods disagree on it if two put it in opposite orders, each by more than any stated margin, and it's otherwise too close to tell if one is within that margin. Signs are counted likewise. A percentage is null where the mean size is within the margin. Agreement between methods doesn't show that they're right.", "quantities": [{"quantity": "the free-energy barrier at 25 °C, in kJ/mol, as the largest rise from the separate reactants, their complex or an intermediate", "methods_and_checks": ["Each cluster is a free molecule, whose name gives the bond that breaks after a dash, or as atoms 1 and 2 of its SMILES, and one step's rate isn't a film's etch rate. The functionals' values are def2-TZVPD single points by PySCF 2.15.1, in SMD water unless another continuum is named, on B3LYP-D4's structures, which a learned potential proposed, and with B3LYP-D4's vibrations. Any CCSD(T) is Psi4 1.11's DLPNO, with MP2's correction to the basis limit and ωB97M-V's solvation. The separate reactants are the cluster alone, and the etchant with its waters, each at 1 mol/L but for water, which is pure. Every method's barrier is along the path whose top is the lowest found by ωB97M-V, though it may start from a minimum beside that path, and every method's highest free energy is on that same path, which needn't be the lowest by the other methods. These calculations missed their check against measurements. ωB97M-V's barriers are 13 kJ/mol (17%) off on average for molecules in water, and order 49 of 53 clearly different pairs rightly, but its differences are about as far off as the measured ones are large. Against films' etch rates it's 27 kJ/mol (30%) off for Si, Ge and their compounds, and 44 (54%) too low for metals' oxides. It orders only 24 of 35 clear pairs of films rightly, and wrongly makes nitride faster than silica in dilute HF, and Ge slower than Si in H₂O₂."], "members": [{"member": "Si(SiH₃)(OH)₂–SiH₃", "note": "Associative.", "ωB97M-V": 56.5, "PBE0-D3(BJ)": 58.7, "r²SCAN-D4": 50.3, "LC-ωPBE-D3(BJ)": 80.8, "CCSD(T)": 69.4, "ωB97M-V in C-PCM": 48.9}, {"member": "Si(GeH₃)(OH)₂–GeH₃", "note": "Associative.", "ωB97M-V": 60.7, "PBE0-D3(BJ)": 62.8, "r²SCAN-D4": 54.0, "LC-ωPBE-D3(BJ)": 71.0, "CCSD(T)": 72.2, "ωB97M-V in C-PCM": 54.7}, {"member": "Ge(SiH₃)(OH)₂–SiH₃", "note": "Associative.", "ωB97M-V": 141.5, "PBE0-D3(BJ)": 136.9, "r²SCAN-D4": 130.9, "LC-ωPBE-D3(BJ)": 159.3, "CCSD(T)": 159.6, "ωB97M-V in C-PCM": 131.7}, {"member": "Ge(GeH₃)(OH)₂–GeH₃", "note": "Associative.", "ωB97M-V": 120.8, "PBE0-D3(BJ)": 118.8, "r²SCAN-D4": 108.7, "LC-ωPBE-D3(BJ)": 142.9, "ωB97M-V in C-PCM": 112.6}], "agreement": {"margin": 4.0, "all methods": {"on_each_member's_sign": {"agree": 4, "disagree": 0}, "on_each_pair's_order": {"agree": 5, "disagree": 1}}, "PBE0-D3(BJ) against ωB97M-V": {"on_each_member's_sign": {"agree": 4, "disagree": 0}, "on_each_pair's_order": {"agree": 6, "disagree": 0}, "mean_difference": -0.575, "mean_absolute_difference_as_percent_of_the_mean_size": 2.9, "mean_absolute_difference_in_changes_between_members_as_percent_of_their_mean_size": 7.8}, "r²SCAN-D4 against ωB97M-V": {"on_each_member's_sign": {"agree": 4, "disagree": 0}, "on_each_pair's_order": {"agree": 5, "disagree": 0, "too_close_to_tell": 1}, "mean_difference": -8.9, "mean_absolute_difference_as_percent_of_the_mean_size": 9.4, "mean_absolute_difference_in_changes_between_members_as_percent_of_their_mean_size": 6.9}, "LC-ωPBE-D3(BJ) against ωB97M-V": {"on_each_member's_sign": {"agree": 4, "disagree": 0}, "on_each_pair's_order": {"agree": 5, "disagree": 1}, "mean_difference": 18.6, "mean_absolute_difference_as_percent_of_the_mean_size": 19.6, "mean_absolute_difference_in_changes_between_members_as_percent_of_their_mean_size": 14.7}, "ωB97M-V in C-PCM against ωB97M-V": {"on_each_member's_sign": {"agree": 4, "disagree": 0}, "on_each_pair's_order": {"agree": 6, "disagree": 0}, "mean_difference": -7.9, "mean_absolute_difference_as_percent_of_the_mean_size": 8.3, "mean_absolute_difference_in_changes_between_members_as_percent_of_their_mean_size": 3.8}, "CCSD(T) against ωB97M-V": {"on_each_member's_sign": {"agree": 3, "disagree": 0}, "on_each_pair's_order": {"agree": 2, "disagree": 0, "too_close_to_tell": 1}, "mean_difference": 14.2, "mean_absolute_difference_as_percent_of_the_mean_size": 16.4, "mean_absolute_difference_in_changes_between_members_as_percent_of_their_mean_size": 7.8}}}, {"quantity": "the path's highest free energy above the separate reactants at 25 °C, in kJ/mol", "methods_and_checks": ["Each cluster is a free molecule, whose name gives the bond that breaks after a dash, or as atoms 1 and 2 of its SMILES, and one step's rate isn't a film's etch rate. The functionals' values are def2-TZVPD single points by PySCF 2.15.1, in SMD water unless another continuum is named, on B3LYP-D4's structures, which a learned potential proposed, and with B3LYP-D4's vibrations. Any CCSD(T) is Psi4 1.11's DLPNO, with MP2's correction to the basis limit and ωB97M-V's solvation. The separate reactants are the cluster alone, and the etchant with its waters, each at 1 mol/L but for water, which is pure. Every method's barrier is along the path whose top is the lowest found by ωB97M-V, though it may start from a minimum beside that path, and every method's highest free energy is on that same path, which needn't be the lowest by the other methods. These calculations missed their check against measurements. ωB97M-V's barriers are 13 kJ/mol (17%) off on average for molecules in water, and order 49 of 53 clearly different pairs rightly, but its differences are about as far off as the measured ones are large. Against films' etch rates it's 27 kJ/mol (30%) off for Si, Ge and their compounds, and 44 (54%) too low for metals' oxides. It orders only 24 of 35 clear pairs of films rightly, and wrongly makes nitride faster than silica in dilute HF, and Ge slower than Si in H₂O₂."], "members": [{"member": "Si(SiH₃)(OH)₂–SiH₃", "ωB97M-V": 56.5, "PBE0-D3(BJ)": 58.7, "r²SCAN-D4": 50.3, "LC-ωPBE-D3(BJ)": 80.8, "CCSD(T)": 69.4, "ωB97M-V in C-PCM": 48.9}, {"member": "Si(GeH₃)(OH)₂–GeH₃", "ωB97M-V": 60.7, "PBE0-D3(BJ)": 62.8, "r²SCAN-D4": 54.0, "LC-ωPBE-D3(BJ)": 71.0, "CCSD(T)": 72.2, "ωB97M-V in C-PCM": 54.7}, {"member": "Ge(SiH₃)(OH)₂–SiH₃", "ωB97M-V": 141.5, "PBE0-D3(BJ)": 136.9, "r²SCAN-D4": 130.9, "LC-ωPBE-D3(BJ)": 159.3, "CCSD(T)": 159.6, "ωB97M-V in C-PCM": 131.7}, {"member": "Ge(GeH₃)(OH)₂–GeH₃", "ωB97M-V": 120.8, "PBE0-D3(BJ)": 118.8, "r²SCAN-D4": 108.7, "LC-ωPBE-D3(BJ)": 142.9, "ωB97M-V in C-PCM": 112.6}], "agreement": {"margin": 4.0, "all methods": {"on_each_member's_sign": {"agree": 4, "disagree": 0}, "on_each_pair's_order": {"agree": 5, "disagree": 1}}, "PBE0-D3(BJ) against ωB97M-V": {"on_each_member's_sign": {"agree": 4, "disagree": 0}, "on_each_pair's_order": {"agree": 6, "disagree": 0}, "mean_difference": -0.575, "mean_absolute_difference_as_percent_of_the_mean_size": 2.9, "mean_absolute_difference_in_changes_between_members_as_percent_of_their_mean_size": 7.8}, "r²SCAN-D4 against ωB97M-V": {"on_each_member's_sign": {"agree": 4, "disagree": 0}, "on_each_pair's_order": {"agree": 5, "disagree": 0, "too_close_to_tell": 1}, "mean_difference": -8.9, "mean_absolute_difference_as_percent_of_the_mean_size": 9.4, "mean_absolute_difference_in_changes_between_members_as_percent_of_their_mean_size": 6.9}, "LC-ωPBE-D3(BJ) against ωB97M-V": {"on_each_member's_sign": {"agree": 4, "disagree": 0}, "on_each_pair's_order": {"agree": 5, "disagree": 1}, "mean_difference": 18.6, "mean_absolute_difference_as_percent_of_the_mean_size": 19.6, "mean_absolute_difference_in_changes_between_members_as_percent_of_their_mean_size": 14.7}, "ωB97M-V in C-PCM against ωB97M-V": {"on_each_member's_sign": {"agree": 4, "disagree": 0}, "on_each_pair's_order": {"agree": 6, "disagree": 0}, "mean_difference": -7.9, "mean_absolute_difference_as_percent_of_the_mean_size": 8.3, "mean_absolute_difference_in_changes_between_members_as_percent_of_their_mean_size": 3.8}, "CCSD(T) against ωB97M-V": {"on_each_member's_sign": {"agree": 3, "disagree": 0}, "on_each_pair's_order": {"agree": 2, "disagree": 0, "too_close_to_tell": 1}, "mean_difference": 14.2, "mean_absolute_difference_as_percent_of_the_mean_size": 16.4, "mean_absolute_difference_in_changes_between_members_as_percent_of_their_mean_size": 7.8}}}]}